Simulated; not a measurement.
{"formula": "Gd4OsBr4", "space_group": "C2/c", "property": "orbital make-up of the electronic states", "method": {"name": "r²SCAN+rVV10, with Löwdin's projections of the states", "program": "our DFT code", "known_error": "In our tests on 61 crystals, our DFT code and VASP agreed within 0.05 eV on a centre and 1 point on a share nine times in ten, but another choice of orbitals often changes a share by 10 to 60% of itself, and typically moves a centre by 0.1 eV, or by 0.3 for an early metal's d and 0.7 for a metal's p."}, "notes": ["Our DFT code projects the states on free atoms' orbitals, made orthogonal by Löwdin's method, and our own script averages over energy, so counts and shares are approximate.", "A shell's centre is the mean energy of the middle 80% of its filled states, over all its element's atoms, and its marks are the means around their 10% and 90% points. Its count includes its share of the bonds, so a formally empty shell has one too.", "r²SCAN puts Gd's filled 4f states about 3 eV too high, and its empty ones too low.", "Energies are from the valence-band top, and states are counted down to −12 eV, or −17 for Gd 5d and Br 4p. A shell may have gaps between its marks, so its centre is a mean and needn't be a level. Weight in a distant band can pull a mark far out, and the centre too.", "The shares of the highest filled and the lowest empty state are means over any states that are degenerate with them. Those within 0.3 eV can differ, since a flatter band nearby can outweigh that state.", "The rest of the states lies in shells that aren't named, such as most elements' outer s, or in no orbital, as between the atoms. Most metals' empty p shells aren't projected on, so their neighbours' counts and shares take in part of that weight.", "The d shell of Gd is wide enough to take in part of the neighbours' states, so its weight in the filled states can be too high.", "These states are calculated without spin–orbit coupling, which would split Br 4p, Gd 4f and Os 5d.", "The remaining notes are on the crystal's structure and ground state.", "r²SCAN+rVV10 can choose the wrong magnetic order, or give one to a crystal that really has none."], "caution": "The crystal's structure or ground state is in some doubt; see the notes after the results.", "structure": {"cell": {"a": 12.713, "b": 12.593, "c": 6.531, "beta": 91}, "sites": [["Gd", "8f", 0.0779, 0.1757, 0.4917], ["Gd", "8f", 0.1741, 0.078, 0.008], ["Os", "4e", 0, 0.9962, 0.25], ["Br", "8f", 0.1153, 0.3033, 0.0801], ["Br", "8f", 0.1965, 0.3893, 0.5828]], "relaxed_in": "r²SCAN+rVV10", "starting_structure": "a guess, made by putting other elements into another crystal's structure, and relaxing or resizing it with learned potentials"}, "values": {"filled_shells": {"Gd 5d": {"electrons_per_atom": 2.0, "centre_eV": -2.75, "lower_mark_eV": -6.2, "upper_mark_eV": -0.5}, "Gd 4f": {"electrons_per_atom": 7.1, "centre_eV": -5.96, "lower_mark_eV": -6.1, "upper_mark_eV": -5.8}, "Os 5d": {"electrons_per_atom": 6.9, "centre_eV": -2.52, "lower_mark_eV": -3.1, "upper_mark_eV": -1.8}, "Br 4p": {"electrons_per_atom": 5.3, "centre_eV": -5.69, "lower_mark_eV": -6.7, "upper_mark_eV": -4.6}}, "shares_within_0.3_eV_of_the_valence_band_top_percent": {"Gd 5d": 85, "Br 4p": 2, "Gd 4f": 2, "the rest": 11}, "shares_within_0.3_eV_of_the_conduction_band_bottom_percent": {"Gd 5d": 65, "Gd 4f": 16, "Os 5d": 9, "Br 4p": 3, "the rest": 7}, "shares_of_the_highest_filled_state_percent": {"Gd 5d": 89, "Gd 4f": 2, "Br 4p": 1, "the rest": 8}, "shares_of_the_lowest_empty_state_percent": {"Gd 5d": 75, "Os 5d": 9, "Gd 4f": 7, "Br 4p": 4, "the rest": 6}}, "ground_state": {"method": "r²SCAN+rVV10", "program": "our DFT code", "energy_above_hull_meV_per_atom": 0, "magnetic_order": "antiferromagnetic"}, "notes_on_the_results": {"notes": ["The remaining notes are on the crystal's structure and ground state.", "In r²SCAN+rVV10, a gap as narrow as this crystal's is often half the real one, or less."]}, "run_times": {"this_property": ["Our DFT code, r²SCAN+rVV10 single point with density of states (18 atoms, 80 k-points, 441-point k-mesh for the density of states, spin-polarised): 23 min on 16 vCPUs (Intel Xeon)."]}}